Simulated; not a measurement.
{"material": "I-4 ZnAl₂Se₄(001) on P2₁/m Bi₂In₄S₉(100)", "family": "junctions of semiconductors and insulators", "design": {"substrate": "Bi2In4S9", "film": "ZnAl2Se4", "fit": 1}, "method": "One abrupt interface between two stoichiometric slabs in vacuum, at 0 K, with the film strained to the substrate. Indices are on the axes of each space group's standard setting. Each crystal was relaxed beforehand in r²SCAN+rVV10 in VASP. The learned potential PET-MAD ranked its faces and endings, and with D3 chose the arrangement, and but for magnetic metals and some other magnets set the film's thinning and inner displacements and each slab's far face, which DFT holds as they are. r²SCAN+rVV10 in our DFT code (PAW, 480 eV, dipole correction) relaxed up to 6 Å on each side of the interface, and the same atoms of each slab alone, for up to three pairs of endings. The values are those of the pair with the highest work of separation less the cost of its two cuts, which is the potential's less what the bare slabs gain in DFT. Band edges are those of the unstrained bulk crystals in HSE06, plus any spin–orbit shift from r²SCAN in VASP, lined up by the atoms' potentials in each slab's middle, and followed to the interface along any field there.", "check_against_measurements": {"summary": "The valence offsets were compared with published measurements on 103 pairs, whatever face was measured, and the conduction offsets on 40, many of them derived from measured gaps. They were 0.91 and 0.93 eV off (root mean square). Half of the valence offsets were within 0.38 eV, but 19 missed by over 1 eV, and the worst by 3.9 eV. Sorted afterwards, those with a face that is said to be made neutral by a partly filled plane, or with a warning of a field, did no better than predicting no change, and those with a gap of over 6 eV were about 1.2 eV off. The work and the dipole are unchecked. About a fifth of the library was added after this comparison: most of its magnets, ordered alloys and semimetals, every crystal of over 24 atoms, and those with Pr, Nd or a noble gas.", "properties": {"valence offset": {"bar": "missed, with a mean error in a change of 0.92 eV, against a bar of 0.35 and 1.76 for predicting no change", "least_change_taken_as_resolved": "0.95 eV"}, "conduction offset": {"bar": "missed, with a mean error in a change of 0.70 eV, against a bar of 0.35 and 1.42 for predicting no change", "least_change_taken_as_resolved": "0.95 eV"}}}, "warnings": ["Only those faces of Bi₂In₄S₉ that have small cells were tried, so it may have one of lower energy.", "Nothing tests how far the two crystals would react in time, or whether this interface could be grown. Other faces, endings or oxygen contents can give very different values."], "caution": "Some of these results are doubtful; see the notes after them.", "substrate": {"formula": "Bi2In4S9", "space_group": "P2_1/m", "lattice_lengths_A": [11.127, 3.925, 16.244], "face": "(100)", "cells_in_the_ending": 1, "outer_planes_before_relaxing": "S₂, In₂ at 1.4 Å, S at 2.4 Å, S at 2.9 Å (the cut goes through a plane of S₃, and leaves it partly filled, with S₂)", "on_the_relaxed_bare_face": "each element's outermost atom lies at a depth of 0.0 Å for S, 0.9 Å for In and 5.3 Å for Bi", "hse06_gap_eV": 2.3, "r2scan_rvv10_gap_without_spin_orbit_coupling_eV": 2.06, "spin_orbit_coupling_included": true, "bare_ionisation_energy_eV": 7.44, "bare_electron_affinity_eV": 5.14}, "film": {"formula": "ZnAl2Se4", "space_group": "I-4", "lattice_lengths_A": [5.543, 5.543, 10.852], "face": "(001)", "cells_in_the_ending": 2, "outer_planes_before_relaxing": "Al, Se₄ at 1.3 Å, Zn₂Al₂ at 2.7 Å", "on_the_relaxed_bare_face": "each element's outermost atom lies at a depth of 0.0 Å for Se, 0.8 Å for Al and 1.1 Å for Zn", "note": "The lattice lengths are the unstrained crystal's, and the bare levels the strained film's.", "hse06_gap_eV": 3.23, "r2scan_rvv10_gap_without_spin_orbit_coupling_eV": 2.89, "spin_orbit_coupling_included": true, "bare_ionisation_energy_eV": 7.41, "bare_electron_affinity_eV": 4.18}, "fit": "4 cells of ZnAl₂Se₄(001) on 2 of Bi₂In₄S₉(100), with [1-10] along [010], in 127.5 Å² and 232 atoms; the film is strained by +3.6% and +0.1% in the plane and −2.0% along its normal", "values": {"valence_offset_eV": 0.97, "conduction_offset_eV": 1.89, "work_of_separation_J_per_m2": 0.37, "shortest_distance_across_A": 2.2, "interface_dipole_eV": 0.93, "alignment": "staggered (type II), with the lower conduction edge in Bi₂In₄S₉ and the higher valence edge in ZnAl₂Se₄"}, "standard_errors": {}, "definitions": {"valence_offset_eV": "The film's valence edge less the substrate's.", "conduction_offset_eV": "The film's conduction edge less the substrate's.", "work_of_separation_J_per_m2": "The energy to part the interface into two relaxed slabs, with the film still strained.", "shortest_distance_across_A": "The shortest distance between an atom of the substrate and one of the film.", "interface_dipole_eV": "How far joining raises the film's levels against the substrate's, from where a common vacuum level puts them."}, "search": ["the learned potential PET-MAD, with D3's dispersion, relaxed 32 placings, and has a work of separation of 0.40 J/m² for this one", "Bi₂In₄S₉ ends, before relaxing and in one cell of its face, in S₂, In₂ at 1.4 Å, S at 2.4 Å, S at 2.9 Å (the cut goes through a plane of S₃, and leaves it partly filled, with S₂)", "ZnAl₂Se₄(001) is made neutral by a partly filled outer plane, and ends, before relaxing and in 2 cells of its face, in Al, Se₄ at 1.3 Å, Zn₂Al₂ at 2.7 Å"], "other_endings": [], "bonding": "shortest distance across 2.20 Å (Al–S, the film's atom first); contacts within 1.17 times their covalent radii and 0.7 Å of both atoms' shortest: Al–S 1.6 per nm² at 2.20 Å, Se–In 1.6 per nm² at 2.63–2.69 Å", "structure": {"cell_A": [[7.85, 0.0, 0.0], [0.0, 16.244, 0.0], [0.0, 0.0, 60.48]], "symbols": "S S In In S S S In S In Bi Bi S S S S S S Bi Bi In S In S S S S S In In In In S S S S S In S In Bi Bi S S S S S S Bi Bi In S In S S S In In S S S S In In S S S In S In Bi Bi S S S S S S Bi Bi In S In S S S S S In In In In S S S S S In S In Bi Bi S S S S S S Bi Bi In S In S S S In In S S Al Se Se Se Se Zn Al Zn Al Se Se Se Se Al Al Se Se Se Se Zn Al Zn Al Se Se Se Se Al Al Se Se Se Se Zn Al Zn Al Se Se Se Se Al Al Se Se Se Se Zn Al Zn Al Se Se Se Se Al Al Se Se Se Se Zn Al Zn Al Se Se Se Se Al Al Se Se Se Se Zn Al Zn Al Se Se Se Se Al Al Se Se Se Se Zn Al Zn Al Se Se Se Se Al Al Se Se Se Se Zn Al Zn Al Se Se Se Se Al", "substrate_atoms": 120, "positions_from_the_learned_potential_A": [[0.95, 9.26, 8.04], [2.93, 5.55, 7.7], [0.97, 4.95, 9.12], [2.91, 7.96, 8.68], [0.97, 2.6, 9.82], [0.97, 6.98, 10.55], [2.94, 15.95, 11.43], [2.93, 2.28, 11.45], [2.95, 4.43, 12.79], [0.99, 6.02, 12.87], [0.98, 10.2, 12.99], [0.98, 15.54, 13.24], [2.95, 7.96, 13.37], [2.94, 11.99, 13.32], [0.98, 1.85, 13.46], [2.94, 16.07, 15.42], [0.98, 5.82, 15.5], [0.98, 9.95, 15.56], [2.94, 2.41, 15.61], [2.94, 7.59, 15.95], [2.94, 11.81, 16.0], [0.98, 13.41, 16.1], [0.98, 15.57, 17.39], [0.98, 1.92, 17.42], [2.94, 11.23, 18.51], [0.98, 7.91, 18.57], [2.94, 4.73, 18.6], [2.94, 15.4, 19.03], [0.98, 3.85, 19.82], [0.98, 10.1, 19.9], [2.94, 6.98, 20.07], [2.94, 13.23, 20.15], [0.98, 1.67, 20.94], [0.98, 12.35, 21.38], [2.94, 9.16, 21.4], [0.98, 5.84, 21.46], [2.94, 15.15, 22.55], [2.94, 1.51, 22.58], [2.94, 3.66, 23.87], [0.98, 5.27, 23.97], [0.98, 9.49, 24.03], [0.98, 14.67, 24.36], [2.94, 7.13, 24.42], [2.94, 11.26, 24.47], [0.98, 1.01, 24.55], [2.96, 15.22, 26.54], [0.98, 5.07, 26.65], [0.98, 9.09, 26.59], [2.95, 1.58, 26.7], [2.94, 6.83, 27.0], [2.87, 10.99, 27.06], [0.91, 12.54, 27.45], [1.04, 14.9, 28.49], [1.0, 1.23, 28.52], [3.11, 9.94, 29.4], [2.99, 14.57, 30.13], [2.56, 8.4, 31.31], [3.18, 12.14, 30.48], [1.04, 11.72, 31.79], [4.63, 7.14, 31.0], [4.88, 9.26, 8.04], [6.85, 5.55, 7.7], [4.89, 4.95, 9.12], [6.84, 7.96, 8.68], [4.9, 2.6, 9.82], [4.9, 6.98, 10.55], [6.87, 15.95, 11.43], [6.86, 2.28, 11.45], [6.87, 4.43, 12.79], [4.91, 6.02, 12.87], [4.91, 10.2, 12.99], [4.91, 15.54, 13.24], [6.87, 7.96, 13.37], [6.87, 11.99, 13.32], [4.91, 1.85, 13.46], [6.87, 16.07, 15.42], [4.91, 5.82, 15.5], [4.91, 9.95, 15.56], [6.87, 2.41, 15.61], [6.87, 7.59, 15.95], [6.87, 11.81, 16.0], [4.91, 13.41, 16.1], [4.91, 15.57, 17.39], [4.91, 1.92, 17.42], [6.87, 11.23, 18.51], [4.91, 7.91, 18.57], [6.87, 4.73, 18.6], [6.87, 15.4, 19.03], [4.91, 3.85, 19.82], [4.91, 10.1, 19.9], [6.87, 6.98, 20.07], [6.87, 13.23, 20.15], [4.91, 1.67, 20.94], [4.91, 12.35, 21.38], [6.87, 9.16, 21.4], [4.91, 5.84, 21.46], [6.87, 15.15, 22.55], [6.87, 1.51, 22.58], [6.87, 3.66, 23.87], [4.91, 5.27, 23.97], [4.91, 9.49, 24.03], [4.91, 14.67, 24.36], [6.87, 7.13, 24.42], [6.87, 11.26, 24.47], [4.91, 1.01, 24.55], [6.86, 15.22, 26.53], [4.91, 5.06, 26.65], [4.89, 9.11, 26.6], [6.88, 1.58, 26.7], [6.86, 6.84, 27.0], [6.81, 10.9, 27.07], [4.89, 12.45, 27.76], [4.94, 14.96, 28.48], [4.91, 1.28, 28.53], [7.23, 9.88, 29.43], [6.92, 14.63, 30.1], [5.87, 9.15, 31.45], [6.9, 12.18, 30.27], [5.12, 11.58, 31.91], [0.59, 6.98, 31.03], [4.82, 1.34, 51.24], [4.89, 11.45, 52.43], [0.85, 3.42, 52.78], [0.95, 15.49, 52.78], [4.76, 15.6, 52.43], [2.68, 3.7, 51.36], [7.01, 11.68, 51.23], [6.97, 15.24, 51.36], [2.64, 15.37, 51.23], [6.92, 13.5, 49.66], [6.83, 1.48, 49.86], [2.82, 1.19, 49.85], [2.74, 13.55, 49.66], [0.9, 1.35, 48.37], [4.83, 13.53, 48.49], [0.94, 11.54, 47.25], [4.79, 3.34, 47.25], [4.87, 15.6, 47.25], [0.86, 15.52, 47.25], [6.79, 11.5, 45.81], [2.86, 3.37, 45.81], [2.86, 15.56, 45.81], [6.79, 15.56, 45.81], [2.92, 13.48, 44.43], [2.81, 1.39, 44.43], [6.84, 1.3, 44.43], [6.74, 13.57, 44.43], [4.83, 1.35, 43.15], [0.9, 13.53, 43.15], [4.87, 11.54, 41.93], [0.86, 3.34, 41.93], [0.94, 15.6, 41.93], [4.79, 15.52, 41.93], [2.86, 11.5, 40.5], [6.79, 11.5, 40.49], [6.79, 15.56, 40.5], [2.86, 15.56, 40.49], [6.84, 13.48, 39.12], [6.74, 1.39, 39.12], [2.92, 1.3, 39.12], [2.81, 13.57, 39.12], [0.9, 1.38, 37.85], [4.83, 13.53, 37.81], [0.95, 11.48, 36.53], [4.73, 3.36, 36.58], [4.89, 15.64, 36.71], [0.89, 15.57, 36.68], [6.78, 3.13, 35.18], [2.9, 11.43, 35.11], [2.89, 15.93, 35.29], [6.82, 15.8, 35.26], [3.07, 13.64, 34.04], [2.89, 1.43, 33.67], [6.69, 1.28, 33.69], [6.69, 13.71, 33.98], [0.96, 13.36, 33.21], [4.82, 9.47, 51.24], [4.89, 3.33, 52.43], [0.85, 11.55, 52.78], [0.95, 7.36, 52.78], [4.76, 7.48, 52.43], [2.68, 11.83, 51.36], [7.01, 3.56, 51.23], [6.97, 7.12, 51.36], [2.64, 7.25, 51.23], [6.92, 5.38, 49.66], [6.83, 9.6, 49.86], [2.82, 9.32, 49.85], [2.74, 5.43, 49.66], [0.9, 9.47, 48.37], [4.83, 5.41, 48.49], [0.94, 3.41, 47.25], [4.79, 11.46, 47.25], [4.87, 7.47, 47.25], [0.86, 7.4, 47.25], [6.79, 3.37, 45.81], [2.86, 11.5, 45.81], [2.86, 7.44, 45.81], [6.79, 7.44, 45.81], [2.92, 5.36, 44.43], [2.81, 9.51, 44.43], [6.84, 9.42, 44.43], [6.74, 5.45, 44.43], [4.83, 9.47, 43.15], [0.9, 5.41, 43.15], [4.87, 3.41, 41.93], [0.86, 11.46, 41.93], [0.94, 7.47, 41.93], [4.79, 7.4, 41.93], [2.86, 3.37, 40.5], [6.79, 3.37, 40.49], [6.79, 7.44, 40.5], [2.86, 7.44, 40.49], [6.84, 5.36, 39.12], [6.74, 9.51, 39.12], [2.92, 9.42, 39.12], [2.81, 5.45, 39.12], [0.9, 9.44, 37.81], [4.82, 5.38, 37.83], [0.91, 3.43, 36.63], [4.81, 11.42, 36.58], [4.84, 7.47, 36.62], [0.85, 7.35, 36.63], [6.77, 11.39, 35.1], [2.79, 3.25, 35.14], [2.85, 7.42, 35.18], [6.75, 7.4, 35.19], [2.87, 5.33, 33.78], [3.17, 9.39, 33.77], [7.14, 9.3, 33.78], [6.61, 5.36, 33.88], [0.79, 5.81, 32.85]], "relaxed_positions_A": [[0.95, 9.26, 8.04], [2.93, 5.55, 7.7], [0.97, 4.95, 9.12], [2.91, 7.96, 8.68], [0.97, 2.6, 9.82], [0.97, 6.98, 10.55], [2.94, 15.95, 11.43], [2.93, 2.28, 11.45], [2.95, 4.43, 12.79], [0.99, 6.02, 12.87], [0.98, 10.2, 12.99], [0.98, 15.54, 13.24], [2.95, 7.96, 13.37], [2.94, 11.99, 13.32], [0.98, 1.85, 13.46], [2.94, 16.07, 15.42], [0.98, 5.82, 15.5], [0.98, 9.95, 15.56], [2.94, 2.41, 15.61], [2.94, 7.59, 15.95], [2.94, 11.81, 16.0], [0.98, 13.41, 16.1], [0.98, 15.57, 17.39], [0.98, 1.92, 17.42], [2.94, 11.23, 18.51], [0.98, 7.91, 18.57], [2.94, 4.73, 18.6], [2.94, 15.4, 19.03], [0.98, 3.85, 19.82], [0.98, 10.1, 19.9], [2.94, 6.98, 20.07], [2.94, 13.23, 20.15], [0.98, 1.67, 20.94], [0.98, 12.35, 21.38], [2.94, 9.16, 21.4], [0.98, 5.84, 21.46], [2.94, 15.15, 22.55], [2.94, 1.51, 22.58], [2.94, 3.66, 23.87], [0.98, 5.27, 23.97], [0.98, 9.49, 24.03], [0.98, 14.67, 24.36], [2.94, 7.13, 24.42], [2.94, 11.26, 24.47], [0.98, 1.01, 24.55], [2.96, 15.23, 26.53], [0.98, 5.07, 26.66], [0.98, 9.08, 26.59], [2.95, 1.58, 26.72], [2.95, 6.84, 27.02], [2.86, 11.0, 27.08], [0.91, 12.57, 27.34], [1.04, 14.86, 28.5], [1.0, 1.2, 28.53], [3.09, 10.02, 29.41], [3.0, 14.56, 30.13], [2.59, 8.4, 31.32], [3.16, 12.14, 30.61], [1.04, 11.71, 31.88], [4.63, 7.13, 30.82], [4.88, 9.26, 8.04], [6.85, 5.55, 7.7], [4.89, 4.95, 9.12], [6.84, 7.96, 8.68], [4.9, 2.6, 9.82], [4.9, 6.98, 10.55], [6.87, 15.95, 11.43], [6.86, 2.28, 11.45], [6.87, 4.43, 12.79], [4.91, 6.02, 12.87], [4.91, 10.2, 12.99], [4.91, 15.54, 13.24], [6.87, 7.96, 13.37], [6.87, 11.99, 13.32], [4.91, 1.85, 13.46], [6.87, 16.07, 15.42], [4.91, 5.82, 15.5], [4.91, 9.95, 15.56], [6.87, 2.41, 15.61], [6.87, 7.59, 15.95], [6.87, 11.81, 16.0], [4.91, 13.41, 16.1], [4.91, 15.57, 17.39], [4.91, 1.92, 17.42], [6.87, 11.23, 18.51], [4.91, 7.91, 18.57], [6.87, 4.73, 18.6], [6.87, 15.4, 19.03], [4.91, 3.85, 19.82], [4.91, 10.1, 19.9], [6.87, 6.98, 20.07], [6.87, 13.23, 20.15], [4.91, 1.67, 20.94], [4.91, 12.35, 21.38], [6.87, 9.16, 21.4], [4.91, 5.84, 21.46], [6.87, 15.15, 22.55], [6.87, 1.51, 22.58], [6.87, 3.66, 23.87], [4.91, 5.27, 23.97], [4.91, 9.49, 24.03], [4.91, 14.67, 24.36], [6.87, 7.13, 24.42], [6.87, 11.26, 24.47], [4.91, 1.01, 24.55], [6.85, 15.23, 26.52], [4.91, 5.06, 26.65], [4.89, 9.09, 26.61], [6.88, 1.57, 26.72], [6.86, 6.85, 27.01], [6.8, 10.93, 27.09], [4.88, 12.5, 27.6], [4.94, 14.93, 28.5], [4.91, 1.25, 28.54], [7.23, 9.95, 29.41], [6.92, 14.61, 30.1], [5.94, 9.05, 31.48], [6.9, 12.18, 30.4], [5.11, 11.5, 31.97], [0.58, 7.04, 31.0], [4.82, 1.35, 51.24], [4.9, 11.45, 52.43], [0.85, 3.42, 52.78], [0.95, 15.49, 52.78], [4.76, 15.6, 52.43], [2.68, 3.71, 51.36], [7.01, 11.68, 51.23], [6.97, 15.25, 51.36], [2.64, 15.37, 51.23], [6.92, 13.5, 49.66], [6.83, 1.48, 49.86], [2.82, 1.19, 49.85], [2.74, 13.55, 49.66], [0.9, 1.35, 48.37], [4.83, 13.53, 48.49], [0.94, 11.54, 47.25], [4.79, 3.34, 47.25], [4.87, 15.6, 47.25], [0.86, 15.52, 47.25], [6.79, 11.5, 45.81], [2.86, 3.38, 45.81], [2.87, 15.56, 45.81], [6.79, 15.56, 45.81], [2.92, 13.49, 44.43], [2.81, 1.39, 44.43], [6.85, 1.3, 44.43], [6.74, 13.57, 44.43], [4.83, 1.35, 43.15], [0.9, 13.53, 43.15], [4.87, 11.54, 41.93], [0.86, 3.34, 41.93], [0.94, 15.6, 41.93], [4.79, 15.52, 41.93], [2.87, 11.5, 40.5], [6.79, 11.5, 40.49], [6.79, 15.56, 40.5], [2.86, 15.56, 40.49], [6.85, 13.49, 39.12], [6.74, 1.39, 39.12], [2.92, 1.3, 39.12], [2.81, 13.57, 39.12], [0.91, 1.39, 37.85], [4.83, 13.55, 37.81], [0.98, 11.46, 36.51], [4.73, 3.36, 36.55], [4.9, 15.66, 36.71], [0.9, 15.56, 36.69], [6.79, 3.07, 35.18], [2.93, 11.42, 35.1], [2.9, 16.03, 35.31], [6.83, 15.85, 35.26], [3.1, 13.65, 34.06], [2.9, 1.44, 33.64], [6.74, 1.26, 33.67], [6.68, 13.74, 33.98], [0.97, 13.38, 33.31], [4.82, 9.47, 51.24], [4.9, 3.33, 52.43], [0.85, 11.55, 52.78], [0.95, 7.36, 52.78], [4.76, 7.48, 52.43], [2.68, 11.83, 51.36], [7.01, 3.56, 51.23], [6.97, 7.12, 51.36], [2.64, 7.25, 51.23], [6.92, 5.38, 49.66], [6.83, 9.61, 49.86], [2.82, 9.32, 49.85], [2.74, 5.43, 49.66], [0.9, 9.47, 48.37], [4.83, 5.41, 48.49], [0.94, 3.41, 47.25], [4.79, 11.46, 47.25], [4.87, 7.48, 47.25], [0.86, 7.4, 47.25], [6.79, 3.38, 45.81], [2.86, 11.5, 45.81], [2.87, 7.44, 45.81], [6.79, 7.44, 45.81], [2.92, 5.36, 44.43], [2.81, 9.51, 44.43], [6.85, 9.42, 44.43], [6.74, 5.45, 44.43], [4.83, 9.47, 43.15], [0.9, 5.41, 43.15], [4.87, 3.41, 41.93], [0.86, 11.46, 41.93], [0.94, 7.48, 41.93], [4.79, 7.4, 41.93], [2.87, 3.38, 40.5], [6.79, 3.38, 40.49], [6.79, 7.44, 40.5], [2.86, 7.44, 40.49], [6.85, 5.36, 39.12], [6.74, 9.51, 39.12], [2.92, 9.42, 39.12], [2.81, 5.45, 39.12], [0.9, 9.43, 37.82], [4.82, 5.36, 37.82], [0.91, 3.45, 36.63], [4.82, 11.41, 36.59], [4.83, 7.46, 36.62], [0.84, 7.34, 36.63], [6.76, 11.42, 35.11], [2.77, 3.22, 35.11], [2.84, 7.36, 35.18], [6.75, 7.37, 35.19], [2.86, 5.33, 33.72], [3.2, 9.35, 33.76], [7.17, 9.29, 33.79], [6.6, 5.36, 33.84], [0.77, 5.83, 32.83]], "largest_force_eV_per_A": 0.023}, "notes_on_the_results": {"known_limit": "Our DFT code often warns that a k-mesh, which is shifted off Γ, lacks the crystal's symmetry. For 107 bulk crystals with that warning, the HSE06 gaps were within 0.1 eV of VASP's. Its effect on the slabs is untested. Bi₂In₄S₉'s gap here, which adds spin–orbit shifts from r²SCAN in VASP to HSE06's edges at a set of k-points, is probably wider than HSE06's own. ", "warnings": ["Bi₂In₄S₉'s bare levels, and so the dipole, are those of its partly filled plane, and may be far from a real surface's. So may the line-up, where the crystals hardly bond.", "The slab of ZnAl₂Se₄ carries a field, by which its levels are put 0.26 eV higher at the interface than in its middle. The values are less sure for that.", "Alone, the slab of ZnAl₂Se₄ has states deep in its gap, as a face that isn't fully reconstructed does. Its bare levels, the dipole and the work may therefore be far from a real surface's, and so may the line-up where the crystals hardly bond.", "The joined cell has next to no gap in r²SCAN, so the offsets depend on how the states there are filled.", "The joined cell has rearranged, moving an atom of S in Bi₂In₄S₉ by 2.7 Å, and another search could end elsewhere.", "Alone, the slab of ZnAl₂Se₄ has rearranged, moving an atom of Al by 3.3 Å. Its bare levels are that slab's, and the work is measured against it."]}, "run_times": ["structure search with the learned potential PET-MAD and D3 (232 atoms): 521 s on 16 vCPUs (AMD EPYC).", "r²SCAN+rVV10 potentials and edges of a bulk crystal in our DFT code, 2 runs (7 to 30 atoms): 7 to 28 s each on 16 vCPUs (AMD EPYC).", "HSE06 band edges of a bulk crystal in our DFT code (30 atoms): 12 s on 60 vCPUs (AMD EPYC).", "HSE06 band edges of a bulk crystal in our DFT code (7 atoms): 12 s on 16 vCPUs (AMD EPYC).", "r²SCAN+rVV10 relaxation of a slab in our DFT code, 3 runs (112 to 232 atoms): 190 to 1,044 s each on 16 vCPUs (AMD EPYC, Intel Xeon).", "r²SCAN+rVV10 single point of a slab in our DFT code (232 atoms): 1,017 s on 60 vCPUs (Intel Xeon).", "r²SCAN+rVV10 single point of a slab in our DFT code, 2 runs (112 to 120 atoms): 111 to 156 s each on 16 vCPUs (AMD EPYC)."]}